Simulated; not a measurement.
{"material": "Cmm2 V₂MoO₈(010) on P-3m1 La₂O₂S(0001)", "family": "junctions of semiconductors and insulators", "design": {"substrate": "La2O2S", "film": "V2MoO8", "fit": 1}, "method": "One abrupt interface between two stoichiometric slabs in vacuum, at 0 K, with the film strained to the substrate. Indices are on the axes of each space group's standard setting. Each crystal was relaxed beforehand in r²SCAN+rVV10 in VASP. The learned potential PET-MAD ranked its faces and endings, and with D3 chose the arrangement, and but for magnetic metals and some other magnets set the film's thinning and inner displacements and each slab's far face, which DFT holds as they are. r²SCAN+rVV10 in our DFT code (PAW, 480 eV, dipole correction) relaxed up to 6 Å on each side of the interface, and the same atoms of each slab alone, for up to three pairs of endings. The values are those of the pair with the highest work of separation less the cost of its two cuts, which is the potential's less what the bare slabs gain in DFT. Band edges are those of the unstrained bulk crystals in HSE06, plus any spin–orbit shift from r²SCAN in VASP, lined up by the atoms' potentials in each slab's middle, and followed to the interface along any field there.", "check_against_measurements": {"summary": "The valence offsets were compared with published measurements on 103 pairs, whatever face was measured, and the conduction offsets on 40, many of them derived from measured gaps. They were 0.91 and 0.93 eV off (root mean square). Half of the valence offsets were within 0.38 eV, but 19 missed by over 1 eV, and the worst by 3.9 eV. Sorted afterwards, those with a face that is said to be made neutral by a partly filled plane, or with a warning of a field, did no better than predicting no change, and those with a gap of over 6 eV were about 1.2 eV off. The work and the dipole are unchecked. About a fifth of the library was added after this comparison: most of its magnets, ordered alloys and semimetals, every crystal of over 24 atoms, and those with Pr, Nd or a noble gas.", "properties": {"valence offset": {"bar": "missed, with a mean error in a change of 0.92 eV, against a bar of 0.35 and 1.76 for predicting no change", "least_change_taken_as_resolved": "0.95 eV"}, "conduction offset": {"bar": "missed, with a mean error in a change of 0.70 eV, against a bar of 0.35 and 1.42 for predicting no change", "least_change_taken_as_resolved": "0.95 eV"}}}, "known_limit": "Our DFT code often warns that a k-mesh, which is shifted off Γ, lacks the crystal's symmetry. For 107 bulk crystals with that warning, the HSE06 gaps were within 0.1 eV of VASP's. Its effect on the slabs is untested.", "warnings": ["Nothing tests how far the two crystals would react in time, or whether this interface could be grown. Other faces, endings or oxygen contents can give very different values."], "caution": "Some of these results are doubtful; see the notes after them.", "substrate": {"formula": "La2O2S", "space_group": "P-3m1", "lattice_lengths_A": [4.042, 4.042, 6.931], "face": "(0001)", "cells_in_the_ending": 1, "outer_planes_before_relaxing": "O, La at 0.6 Å, S at 2.6 Å", "on_the_relaxed_bare_face": "each element's outermost atom lies at a depth of 0.0 Å for O, 0.6 Å for La and 2.5 Å for S", "hse06_gap_eV": 4.08, "r2scan_rvv10_gap_without_spin_orbit_coupling_eV": 3.34, "spin_orbit_coupling_included": true, "bare_ionisation_energy_eV": 5.58, "bare_electron_affinity_eV": 1.5}, "film": {"formula": "V2MoO8", "space_group": "Cmm2", "lattice_lengths_A": [3.654, 19.198, 3.999], "face": "(010)", "cells_in_the_ending": 1, "outer_planes_before_relaxing": "O, VO at 0.4 Å, O at 2.1 Å", "on_the_relaxed_bare_face": "each element's outermost atom lies at a depth of 0.0 Å for O, 0.5 Å for V and 4.1 Å for Mo", "note": "The lattice lengths are the unstrained crystal's, and the bare levels the strained film's.", "hse06_gap_eV": 1.95, "r2scan_rvv10_gap_without_spin_orbit_coupling_eV": 1.01, "spin_orbit_coupling_included": true, "bare_ionisation_energy_eV": 8.03, "bare_electron_affinity_eV": 6.08}, "fit": "2 cells of V₂MoO₈(010) on 2 of La₂O₂S(0001), with [001] along [11-20], in 28.3 Å² and 96 atoms; the film is strained by +1.1% and −4.2% in the plane and +1.6% along its normal", "values": {"valence_offset_eV": -0.85, "conduction_offset_eV": -2.99, "work_of_separation_J_per_m2": 1.57, "shortest_distance_across_A": 1.83, "interface_dipole_eV": 1.6, "alignment": "staggered (type II), with the lower conduction edge in V₂MoO₈ and the higher valence edge in La₂O₂S"}, "standard_errors": {}, "definitions": {"valence_offset_eV": "The film's valence edge less the substrate's.", "conduction_offset_eV": "The film's conduction edge less the substrate's.", "work_of_separation_J_per_m2": "The energy to part the interface into two relaxed slabs, with the film still strained.", "shortest_distance_across_A": "The shortest distance between an atom of the substrate and one of the film.", "interface_dipole_eV": "How far joining raises the film's levels against the substrate's, from where a common vacuum level puts them."}, "search": ["the learned potential PET-MAD, with D3's dispersion, relaxed 32 placings, and has a work of separation of 1.61 J/m² for this one", "La₂O₂S ends, before relaxing and in one cell of its face, in O, La at 0.6 Å, S at 2.6 Å", "V₂MoO₈ ends, before relaxing and in one cell of its face, in O, VO at 0.4 Å, O at 2.1 Å"], "other_endings": [], "bonding": "shortest distance across 1.83 Å (V–O, the film's atom first); contacts within 1.17 times their covalent radii and 0.7 Å of both atoms' shortest: V–O 3.5 per nm² at 1.83 Å, O–La 14.1 per nm² at 2.61–2.85 Å", "structure": {"cell_A": [[4.042, 0.0, 0.0], [0.0, 7.002, 0.0], [0.0, 0.0, 61.44]], "symbols": "O La S La O O La S La O O La S La O O La S La O O La S La O O La S La O O V O O Mo O O O O V O O V O O Mo O O O O V O O V O O Mo O O O O V O O V O O Mo O O O O V O O V O O Mo O O O O V O O V O O Mo O O O O V O", "substrate_atoms": 30, "positions_from_the_learned_potential_A": [[4.04, 2.33, 6.55], [2.02, 1.16, 7.12], [4.04, 0.0, 9.09], [4.04, 2.33, 11.05], [2.02, 1.17, 11.68], [-0.0, 2.33, 13.46], [2.02, 1.17, 14.09], [0.0, 0.0, 16.03], [-0.0, 2.33, 17.98], [2.02, 1.17, 18.61], [-0.0, 2.33, 20.39], [2.02, 1.18, 21.07], [4.04, 0.08, 22.92], [0.08, 2.48, 25.22], [2.07, 1.02, 25.63], [2.02, 5.83, 6.55], [4.04, 4.66, 7.12], [2.02, 3.5, 9.09], [2.01, 5.83, 11.05], [4.04, 4.67, 11.68], [2.02, 5.83, 13.46], [4.04, 4.67, 14.09], [2.02, 3.5, 16.03], [2.02, 5.83, 17.98], [4.04, 4.67, 18.61], [2.02, 5.83, 20.39], [4.04, 4.66, 21.07], [2.03, 3.43, 22.95], [1.99, 5.81, 24.78], [4.02, 4.73, 25.21], [2.0, 6.17, 54.89], [2.37, 4.4, 54.4], [3.95, 0.91, 54.56], [2.13, 0.9, 52.68], [2.38, 0.9, 50.78], [0.03, 0.9, 50.79], [1.83, 6.15, 50.78], [2.13, 4.41, 48.9], [0.04, 0.76, 47.16], [2.5, 0.92, 47.17], [2.13, 6.13, 46.7], [2.13, 0.88, 45.13], [2.5, 6.17, 44.65], [0.04, 6.0, 44.66], [2.13, 6.16, 42.93], [2.41, 6.18, 41.04], [0.05, 6.11, 41.04], [1.87, 0.91, 41.04], [2.13, 6.16, 39.15], [0.04, 6.01, 37.41], [2.5, 6.18, 37.42], [2.13, 0.88, 36.96], [2.13, 6.13, 35.38], [2.5, 4.42, 34.91], [0.04, 0.75, 34.91], [2.13, 0.91, 33.18], [2.34, 0.95, 31.27], [4.03, 0.93, 31.2], [1.84, 6.18, 31.14], [2.12, 4.21, 29.5], [0.01, 1.07, 27.4], [2.43, 0.89, 27.51], [2.19, 6.1, 27.28], [2.0, 2.67, 54.89], [2.37, 0.9, 54.4], [3.95, 4.41, 54.56], [2.13, 4.4, 52.68], [2.38, 4.4, 50.78], [0.03, 4.4, 50.79], [1.83, 2.65, 50.78], [2.13, 0.91, 48.9], [0.04, 4.26, 47.16], [2.5, 4.42, 47.17], [2.13, 2.63, 46.7], [2.13, 4.38, 45.13], [2.5, 2.67, 44.65], [0.04, 2.5, 44.66], [2.13, 2.66, 42.93], [2.41, 2.68, 41.04], [0.05, 2.61, 41.04], [1.87, 4.41, 41.04], [2.13, 2.66, 39.15], [0.04, 2.51, 37.41], [2.5, 2.67, 37.42], [2.13, 4.38, 36.96], [2.13, 2.63, 35.38], [2.5, 0.92, 34.91], [0.04, 4.25, 34.91], [2.13, 4.41, 33.18], [2.39, 4.43, 31.36], [0.04, 4.46, 31.35], [1.79, 2.67, 31.36], [2.13, 1.05, 29.22], [0.15, 4.44, 27.96], [2.6, 4.43, 27.89], [2.21, 3.02, 26.93]], "relaxed_positions_A": [[4.04, 2.33, 6.55], [2.02, 1.16, 7.12], [4.04, 0.0, 9.09], [4.04, 2.33, 11.05], [2.02, 1.17, 11.68], [0.0, 2.33, 13.46], [2.02, 1.17, 14.09], [0.0, 0.0, 16.03], [0.0, 2.33, 17.98], [2.02, 1.17, 18.61], [0.0, 2.33, 20.39], [2.02, 1.17, 21.03], [4.04, 0.09, 22.96], [0.05, 2.48, 25.12], [2.06, 1.02, 25.65], [2.02, 5.83, 6.55], [4.04, 4.66, 7.12], [2.02, 3.5, 9.09], [2.01, 5.83, 11.05], [4.04, 4.67, 11.68], [2.02, 5.83, 13.46], [4.04, 4.67, 14.09], [2.02, 3.5, 16.03], [2.02, 5.83, 17.98], [4.04, 4.67, 18.61], [2.02, 5.83, 20.39], [4.04, 4.66, 21.03], [2.03, 3.41, 22.99], [1.99, 5.77, 24.74], [4.02, 4.73, 25.23], [1.99, 6.13, 54.81], [2.35, 4.36, 54.33], [3.94, 0.88, 54.48], [2.11, 0.87, 52.6], [2.37, 0.86, 50.71], [0.01, 0.86, 50.71], [1.82, 6.12, 50.71], [2.12, 4.37, 48.82], [0.03, 0.72, 47.09], [2.49, 0.89, 47.1], [2.12, 6.1, 46.63], [2.11, 0.85, 45.05], [2.49, 6.14, 44.58], [0.02, 5.97, 44.59], [2.12, 6.12, 42.86], [2.39, 6.14, 40.96], [0.04, 6.07, 40.97], [1.85, 0.87, 40.97], [2.12, 6.12, 39.08], [0.03, 5.97, 37.34], [2.49, 6.14, 37.35], [2.12, 0.85, 36.88], [2.11, 6.1, 35.31], [2.49, 4.39, 34.83], [0.02, 0.72, 34.84], [2.12, 0.87, 33.11], [2.32, 1.05, 31.14], [4.01, 1.02, 31.13], [1.84, 6.23, 31.05], [2.12, 4.07, 29.49], [-0.0, 1.09, 27.38], [2.42, 0.89, 27.44], [2.19, 6.12, 27.32], [1.99, 2.63, 54.81], [2.35, 0.86, 54.33], [3.94, 4.38, 54.48], [2.11, 4.37, 52.6], [2.37, 4.36, 50.71], [0.01, 4.36, 50.71], [1.82, 2.62, 50.71], [2.12, 0.87, 48.82], [0.03, 4.22, 47.09], [2.49, 4.39, 47.1], [2.12, 2.6, 46.63], [2.11, 4.35, 45.05], [2.49, 2.64, 44.58], [0.02, 2.47, 44.59], [2.12, 2.62, 42.86], [2.39, 2.64, 40.96], [0.04, 2.57, 40.97], [1.85, 4.37, 40.97], [2.12, 2.62, 39.08], [0.03, 2.47, 37.34], [2.49, 2.64, 37.35], [2.12, 4.35, 36.88], [2.11, 2.6, 35.31], [2.49, 0.89, 34.83], [0.02, 4.22, 34.84], [2.12, 4.37, 33.11], [2.38, 4.53, 31.29], [0.03, 4.56, 31.28], [1.77, 2.71, 31.41], [2.09, 1.13, 29.22], [0.16, 4.46, 27.98], [2.61, 4.42, 27.88], [2.22, 3.07, 26.87]], "largest_force_eV_per_A": 0.046}, "notes_on_the_results": {"warnings": ["The slab of V₂MoO₈ carries a field, by which its levels are put 0.20 eV lower at the interface than in its middle. The values are less sure for that.", "In the slab of V₂MoO₈, the elements' potentials have shifted from the bulk's by amounts that differ by 0.31 eV, and their mean places its edges.", "Alone, the slab of V₂MoO₈ has states deep in its gap, as a face that isn't fully reconstructed does. Its bare levels, the dipole and the work may therefore be far from a real surface's, and so may the line-up where the crystals hardly bond."]}, "run_times": ["structure search with the learned potential PET-MAD and D3 (96 atoms): 151 s on 16 vCPUs (Intel Xeon).", "r²SCAN+rVV10 potentials and edges of a bulk crystal in our DFT code, 2 runs (5 to 11 atoms): 5 to 14 s each on 16 vCPUs (AMD EPYC, Intel Xeon).", "HSE06 band edges of a bulk crystal in our DFT code, 2 runs (5 to 11 atoms): 8 to 19 s each on 16 vCPUs (AMD EPYC, Intel Xeon).", "r²SCAN+rVV10 relaxation of a slab in our DFT code, 3 runs (30 to 96 atoms): 28 to 280 s each on 16 vCPUs (AMD EPYC).", "r²SCAN+rVV10 single point of a slab in our DFT code, 3 runs (30 to 96 atoms): 13 to 138 s each on 16 vCPUs (AMD EPYC)."]}